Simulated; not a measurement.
{"reaction": "SiH3N(CH3)2 + Si2Cl6 → CH3N(CH3)SiH2SiCl3 + SiHCl3", "what": "Silylation in the gas: H on Si changes places with SiCl3 on the Si of Si2Cl6.", "about": "One reaction of two uncharged molecules in the gas. The first is a precursor for atomic layer or chemical vapour deposition, a fragment of one or the product of its earlier exchanges, and the other a co-reactant, etchant, by-product or radical that it may meet. Such reactions run where doses overlap, and are only analogues of those on a surface. The reaction was listed by rule, so the same pair may react faster in another way, and its molecules may never have been made. Each is taken as a monomer, though some, such as BH3 and many of Al's, dimerise. Formulas show which atoms are joined, and no multiple bonds.", "method": {"program": "PySCF 2.15.1, in Gaussian basis sets with density fitting. Elements beyond Kr have scalar-relativistic core potentials, and lighter ones no relativity.", "search": "The learned potential OrbMol-v2 searched each molecule's shapes, conformers and spins. It sought the path from random guesses with the bonds half made, and by drawing the free molecules together, and followed each saddle down on both sides. Isomers of one complex are taken to interconvert freely.", "structures": "The lowest few forms of each molecule and the lowest path's saddles were relaxed in ωB97X-D3(BJ), in def2-TZVP with def2-SVP on C and H. So were that path's intermediates, and the reactants' complex and the deepest one where the potential binds them by over 34 kJ/mol, in one whole spin. That functional also gave the harmonic vibrations (by finite differences), the dipoles, the Mayer bond orders and the Hirshfeld charges, whose free atoms are spherical, spin-restricted Hartree–Fock ones.", "energies": "Single points on those structures in def2-TZVPD, with no counterpoise correction. ωB97M-V is the main method, and each molecule has the spin that is lowest in it. Open shells are unrestricted, and so is a singlet saddle, pair's complex or molecule with a partly filled d shell, where ωB97X-D3(BJ) finds that lower. Those states were tested for stability only in that functional, from which the others start. The d⁰ molecules of Cr, Ru and Os were tested too, unless a doubt says otherwise, but are taken as open shells only where all four functionals prefer that by 8 kJ/mol or more, since exact exchange favours it. Other singlet molecules are restricted and untested. r²SCAN has no exact exchange, and usually puts barriers too low. Spin–orbit coupling is left out, but for the levels of free O, OH and halogen atoms, which are from separate first-order PBE0 runs in our DFT code.", "CCSD(T)": "On restricted Hartree–Fock orbitals with a frozen core, in def2-TZVPP, plus MP2's change on going to def2-QZVPP. It isn't extrapolated to a complete basis. Transition metals' outer s and p shells, and the d shells of Ga to Br and In to I, are correlated in these valence bases with no counterpoise correction, which overbinds their saddles and complexes (by up to 26 kJ/mol, or 39%, in a few tests in MP2).", "thermal_terms": "Ideal gases at 1 bar, of rigid rotors with unscaled harmonic vibrations, each in one conformer. The entropy of modes under about 100 cm⁻¹ is damped by Grimme's formula. All the methods share these terms.", "rates": "Transition-state theory from the free reactants over each saddle, with Eckart's tunnelling. That is in series with their meeting, as hard spheres 5 Å across, and with the products' parting, by detailed balance with such a meeting (or for a single product, with its falling apart at kT/h). They're forward rates, in the limit of high pressure, with any complex in a steady state. An error of 10 kJ/mol changes one eightfold at 300 °C. The shared entropies' error can be tenfold too, and isn't in the spread."}, "known_errors": ["Against measurements on small molecules, ωB97M-V missed three of our five marks. Its reaction enthalpies are off by 7 kJ/mol on average (8%) in 27 cases with no transition metal, which passed, and by 20 (24%) in 14 with one, which missed. Its 16 rates of abstraction are off threefold on average, which passed. Its 12 other rates are off twentyfold, and their changes between like cases by 106%, which missed. The worst are its only two of transition metals: Ti(NMe2)4 with NH3 is ten million times too slow, for no known reason, and Fe(CO)4 with H2, which changes spin, 20,000 times too fast. Its 20 activation energies are off by 7 kJ/mol (42%), which missed. In that order CCSD(T), which lacks that Ti case, is off by 6%, 16%, elevenfold, eightfold and 21%. Four more cases have no calculated rate. Nearly all the rates are of silanes and germanes, and none is of Mo, W, Ru, Rh or Ir, nor of an exchange between centres, a silylation, an addition to an oxo or a transfer of O.", "In 47 random cases with a rate, most of them small, a separate search from other random starts gave one over ten times higher in 1 (2%), by 300,000 times, and over ten times lower in 2.", "DFT refines only the potential's lowest saddle for a stage, unless that fails. "], "molecules": {"SiH3N(CH3)2": {"spin": "singlet", "reacting_bonds": ["Si–H 1.49 Å, order 0.95"], "charges_e": ["Si +0.34"], "dipole_D": 1.06, "symmetry_number": 1}, "Si2Cl6": {"spin": "singlet", "reacting_bonds": ["Si–Si 2.31 Å, order 0.90"], "charges_e": ["Si +0.24"], "dipole_D": 0.0, "symmetry_number": 6}, "CH3N(CH3)SiH2SiCl3": {"spin": "singlet", "reacting_bonds": ["Si–Si 2.33 Å, order 0.90"], "charges_e": ["Si +0.28"], "dipole_D": 2.52, "symmetry_number": 1}, "SiHCl3": {"spin": "singlet", "reacting_bonds": ["Si–H 1.47 Å, order 0.94"], "charges_e": ["Si +0.35"], "dipole_D": 0.83, "symmetry_number": 3}}, "reaction_enthalpy_at_298_K_kJ_mol": {"ωB97M-V": -11.9, "PW6B95-D3(BJ)": -12.3, "PBE0-D3(BJ)": -12.1, "r²SCAN-D4": -11.9, "CCSD(T)": -12.8, "range": "0.9 kJ/mol, 7% of their mean size", "signs": "agree"}, "of_which_zero_point_kJ_mol": 2.4, "reaction_entropy_at_298_K_J_mol_K": 6.6, "ωB97M-V_reaction_free_energy_at_1_bar_kJ_mol": {"100 °C": -14.4, "200 °C": -15.1, "300 °C": -15.9, "400 °C": -16.7}, "paths": [{"whole_spin": "singlet", "tries": 160, "path": "The lowest found. A lower one may exist.", "stages": [{"saddle_between": "the reactants' complex and the products' complex, by descents in DFT", "imaginary_mode_cm-1": "213i", "enthalpy_over_the_free_reactants_at_298_K_kJ_mol": {"ωB97M-V": 200.1, "PW6B95-D3(BJ)": 182.0, "PBE0-D3(BJ)": 181.5, "r²SCAN-D4": 189.7, "range": "18.6 kJ/mol, 10% of their mean size", "signs": "agree"}, "of_which_zero_point_kJ_mol": 6.5, "entropy_at_298_K_J_mol_K": -188.5, "parting": ["Si–H 1.77 Å, order 0.28", "Si–Si 2.77 Å, order 0.42"], "forming": ["Si–Si 2.69 Å, order 0.44", "Si–H 1.52 Å, order 0.63"], "other_bonds_between_the_two": ["Si–Si 2.76 Å, order 0.32"], "charge_on_the_first_reactants_atoms_e": 0.22, "structure_Å": "C 0.00 0.00 0.00; H -0.34 0.95 0.44; H 0.17 -0.71 0.82; H 0.96 0.18 -0.51; N -1.01 -0.52 -0.91; C -1.29 0.36 -2.04; H -0.39 0.52 -2.67; H -1.65 1.34 -1.69; H -2.08 -0.08 -2.68; Si -1.44 -2.16 -0.96; H -1.10 -2.63 0.39; H -2.71 -2.26 -1.70; H -0.26 -2.25 -2.27; Cl -2.13 -4.02 -3.96; Si -0.36 -3.51 -3.10; Cl 1.11 -4.86 -2.70; Cl 0.52 -2.49 -4.70; Si -1.42 -4.84 -0.92; Cl -0.07 -5.21 0.60; Cl -1.65 -6.65 -1.86; Cl -3.25 -4.59 0.04"}]}], "rates": {"°C": [100, 200, 300, 400], "log10_rate_constant_cm3_per_molecule_and_s": {"ωB97M-V": [-44.3, -38.3, -34.3, -31.5], "PW6B95-D3(BJ)": [-41.8, -36.3, -32.6, -30.0], "PBE0-D3(BJ)": [-41.7, -36.2, -32.6, -30.0], "r²SCAN-D4": [-42.9, -37.1, -33.3, -30.6], "range": [2.6, 2.1, 1.7, 1.5]}, "ωB97M-V_log10_chance_per_collision": [-34.8, -28.8, -24.8, -22.0], "ωB97M-V_limited_at_300_°C_by": "a saddle", "ωB97M-V_tunnelling_factor_at_the_highest_saddle": [1.0, 1.0, 1.0, 1.0]}, "run_times": ["search over shapes, conformers and spins, with the learned potential OrbMol-v2, 4 runs (5 to 16 atoms): 15 to 38 s each on 4 vCPUs (AMD EPYC).", "ωB97X-D3(BJ) relaxations and vibrations, and single points in four functionals, in PySCF (13 atoms): 245 s on 4 vCPUs (AMD EPYC).", "ωB97X-D3(BJ) relaxations and vibrations, and single points in four functionals, in PySCF, 3 runs (5 to 16 atoms): 83 to 1,004 s each on 8 vCPUs (AMD EPYC, Intel Xeon).", "search for a reaction's path, with the learned potential OrbMol-v2, 2 runs (21 atoms): 597 to 826 s each on 16 vCPUs (AMD EPYC, Intel Xeon).", "ωB97X-D3(BJ) saddle search and vibrations, and single points in four functionals, in PySCF (21 atoms): 5,405 s on 32 vCPUs (AMD EPYC).", "CCSD(T) in a triple-zeta basis, and MP2 in that and a quadruple-zeta one, in PySCF (13 atoms): 349 s on 8 vCPUs (AMD EPYC).", "CCSD(T) in a triple-zeta basis, and MP2 in that and a quadruple-zeta one, in PySCF (8 atoms): 1,452 s on 16 vCPUs (AMD EPYC).", "CCSD(T) in a triple-zeta basis, and MP2 in that and a quadruple-zeta one, in PySCF (16 atoms): 1,697 s on 32 vCPUs (AMD EPYC).", "CCSD(T) in a triple-zeta basis, and MP2 in that and a quadruple-zeta one, in PySCF (5 atoms): 143 s on 4 vCPUs (AMD EPYC)."]}